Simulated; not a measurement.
{"series": "Ordered monolayers: R–OH → RO* + H*; bare MgO(100); 3.25 molecules per nm²", "what_changes": "the tail", "about": "These values are gathered from the members' own records, and the series may have further members that aren't given here. A pair of members is compared in the methods that have both. The methods disagree on it if two put it in opposite orders, each by more than any stated margin, and it's otherwise too close to tell if one is within that margin. Signs are counted likewise. A percentage is null where the mean size is within the margin. Agreement between methods doesn't show that they're right.", "quantities": [{"quantity": "the energy of the equation, per molecule, in eV", "methods_and_checks": ["Plane-wave PAW DFT in VASP 6.6.1, at 0 K with no vibrations. rev-vdW-DF2 relaxed the structures, and r²SCAN+rVV10, optB88-vdW and BEEF-vdW are single points on those. These calculations missed our marks against measured monolayers, as their changes of work function are off by 69 to 87%, mostly too negative, and their energies are unchecked. A second, harder search of 55 random layers found a packing over 0.1 eV lower for 3 of them, by up to 0.3 eV (16%). It moved their changes of work function, which depend strongly on the packing, by about 0.14 eV (12%) on average, and by up to 1.6 eV."], "members": [{"member": "R = butyl", "note": "Protons moved as it relaxed. In each cell the molecules have given 1 to the face, where by the equation they give 2. The values are of the relaxed structure.", "rev-vdW-DF2": -1.04, "r²SCAN+rVV10": -1.15, "optB88-vdW": -1.23, "BEEF-vdW": -0.75}, {"member": "R = phenyl", "note": "Protons moved as it relaxed. In each cell the molecules have given 1 to the face, where by the equation they give 2. The values are of the relaxed structure.", "rev-vdW-DF2": -1.16, "r²SCAN+rVV10": -1.31, "optB88-vdW": -1.35, "BEEF-vdW": -0.87}, {"member": "R = octyl", "note": "Protons moved as it relaxed. In each cell the molecules have given 1 to the face, where by the equation they give 2. The values are of the relaxed structure.", "rev-vdW-DF2": -1.3, "r²SCAN+rVV10": -1.4, "optB88-vdW": -1.61, "BEEF-vdW": -1.0}, {"member": "R = 1H,1H,2H,2H-perfluorodecyl", "note": "Protons moved as it relaxed. In each cell the molecules have given 1 to the face, where by the equation they give 2. The values are of the relaxed structure.", "rev-vdW-DF2": -1.5, "r²SCAN+rVV10": -1.76, "optB88-vdW": -2.03, "BEEF-vdW": -1.48}, {"member": "R = dodecyl", "note": "Protons moved as it relaxed. In each cell the molecules have given 1 to the face, where by the equation they give 2. The values are of the relaxed structure.", "rev-vdW-DF2": -1.62, "r²SCAN+rVV10": -1.71, "optB88-vdW": -2.07, "BEEF-vdW": -1.26}, {"member": "R = octadecyl", "note": "Protons moved as it relaxed. In each cell the molecules have given 1 to the face, where by the equation they give 2. The values are of the relaxed structure.", "rev-vdW-DF2": -2.17, "r²SCAN+rVV10": -2.3, "optB88-vdW": -2.83, "BEEF-vdW": -1.66}], "agreement": {"margin": 0.1, "all methods": {"on_each_member's_sign": {"agree": 6, "disagree": 0}, "on_each_pair's_order": {"agree": 13, "disagree": 1, "too_close_to_tell": 1}}, "r²SCAN+rVV10 against rev-vdW-DF2": {"on_each_member's_sign": {"agree": 6, "disagree": 0}, "on_each_pair's_order": {"agree": 13, "disagree": 0, "too_close_to_tell": 2}, "mean_difference": -0.14, "mean_absolute_difference_as_percent_of_the_mean_size": 9.6, "mean_absolute_difference_in_changes_between_members_as_percent_of_their_mean_size": 14.1}, "optB88-vdW against rev-vdW-DF2": {"on_each_member's_sign": {"agree": 6, "disagree": 0}, "on_each_pair's_order": {"agree": 14, "disagree": 0, "too_close_to_tell": 1}, "mean_difference": -0.388, "mean_absolute_difference_as_percent_of_the_mean_size": 26.5, "mean_absolute_difference_in_changes_between_members_as_percent_of_their_mean_size": 48.5}, "BEEF-vdW against rev-vdW-DF2": {"on_each_member's_sign": {"agree": 6, "disagree": 0}, "on_each_pair's_order": {"agree": 14, "disagree": 1}, "mean_difference": 0.295, "mean_absolute_difference_as_percent_of_the_mean_size": 20.1, "mean_absolute_difference_in_changes_between_members_as_percent_of_their_mean_size": 36.9}}}, {"quantity": "the change of work function, in eV", "methods_and_checks": ["Plane-wave PAW DFT in VASP 6.6.1, at 0 K with no vibrations. rev-vdW-DF2 relaxed the structures, and r²SCAN+rVV10, optB88-vdW and BEEF-vdW are single points on those. These calculations missed our marks against measured monolayers, as their changes of work function are off by 69 to 87%, mostly too negative, and their energies are unchecked. A second, harder search of 55 random layers found a packing over 0.1 eV lower for 3 of them, by up to 0.3 eV (16%). It moved their changes of work function, which depend strongly on the packing, by about 0.14 eV (12%) on average, and by up to 1.6 eV."], "members": [{"member": "R = butyl", "note": "Protons moved as it relaxed. In each cell the molecules have given 1 to the face, where by the equation they give 2. The values are of the relaxed structure.", "rev-vdW-DF2": -0.05, "r²SCAN+rVV10": 0.0, "optB88-vdW": -0.05, "BEEF-vdW": 0.01}, {"member": "R = phenyl", "note": "Protons moved as it relaxed. In each cell the molecules have given 1 to the face, where by the equation they give 2. The values are of the relaxed structure.", "rev-vdW-DF2": 0.59, "r²SCAN+rVV10": 0.66, "optB88-vdW": 0.59, "BEEF-vdW": 0.65}, {"member": "R = octyl", "note": "Protons moved as it relaxed. In each cell the molecules have given 1 to the face, where by the equation they give 2. The values are of the relaxed structure.", "rev-vdW-DF2": -0.11, "r²SCAN+rVV10": -0.06, "optB88-vdW": -0.11, "BEEF-vdW": -0.06}, {"member": "R = 1H,1H,2H,2H-perfluorodecyl", "note": "Protons moved as it relaxed. In each cell the molecules have given 1 to the face, where by the equation they give 2. The values are of the relaxed structure.", "rev-vdW-DF2": 0.97, "r²SCAN+rVV10": 1.04, "optB88-vdW": 0.97, "BEEF-vdW": 1.03}, {"member": "R = dodecyl", "note": "Protons moved as it relaxed. In each cell the molecules have given 1 to the face, where by the equation they give 2. The values are of the relaxed structure.", "rev-vdW-DF2": 0.04, "r²SCAN+rVV10": 0.08, "optB88-vdW": 0.04, "BEEF-vdW": 0.09}, {"member": "R = octadecyl", "note": "Protons moved as it relaxed. In each cell the molecules have given 1 to the face, where by the equation they give 2. The values are of the relaxed structure.", "rev-vdW-DF2": 0.01, "r²SCAN+rVV10": 0.06, "optB88-vdW": 0.01, "BEEF-vdW": 0.06}], "agreement": {"margin": 0.3, "all methods": {"on_each_member's_sign": {"agree": 2, "disagree": 0, "too_close_to_tell": 4}, "on_each_pair's_order": {"agree": 9, "disagree": 0, "too_close_to_tell": 6}}, "r²SCAN+rVV10 against rev-vdW-DF2": {"on_each_member's_sign": {"agree": 2, "disagree": 0, "too_close_to_tell": 4}, "on_each_pair's_order": {"agree": 9, "disagree": 0, "too_close_to_tell": 6}, "mean_difference": 0.055, "mean_absolute_difference_as_percent_of_the_mean_size": null, "mean_absolute_difference_in_changes_between_members_as_percent_of_their_mean_size": 2.9}, "optB88-vdW against rev-vdW-DF2": {"on_each_member's_sign": {"agree": 2, "disagree": 0, "too_close_to_tell": 4}, "on_each_pair's_order": {"agree": 9, "disagree": 0, "too_close_to_tell": 6}, "mean_difference": 0.0, "mean_absolute_difference_as_percent_of_the_mean_size": null, "mean_absolute_difference_in_changes_between_members_as_percent_of_their_mean_size": 0.0}, "BEEF-vdW against rev-vdW-DF2": {"on_each_member's_sign": {"agree": 2, "disagree": 0, "too_close_to_tell": 4}, "on_each_pair's_order": {"agree": 9, "disagree": 0, "too_close_to_tell": 6}, "mean_difference": 0.055, "mean_absolute_difference_as_percent_of_the_mean_size": null, "mean_absolute_difference_in_changes_between_members_as_percent_of_their_mean_size": 1.2}}}]}